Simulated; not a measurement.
{"material": "P6₃/mmc Ti₂AlN(0001) on P-43m Cu₃NbS₄(110)", "family": "metals on semiconductors and insulators", "design": {"substrate": "Cu3NbS4", "film": "Ti2AlN", "fit": 1}, "method": "One abrupt interface between two stoichiometric slabs in vacuum, at 0 K, with the film strained to the substrate. Indices are on the axes of each space group's standard setting. Each crystal was relaxed beforehand in r²SCAN+rVV10 in VASP. The learned potential PET-MAD ranked its faces and endings, and with D3 chose the arrangement, and but for magnetic metals and some other magnets set the film's thinning and inner displacements and each slab's far face, which DFT holds as they are. r²SCAN+rVV10 in our DFT code (PAW, 480 eV, dipole correction) relaxed up to 6 Å on each side of the interface, and the same atoms of each slab alone, for up to three pairs of endings. The values are those of the pair with the highest work of separation less the cost of its two cuts, which is the potential's less what the bare slabs gain in DFT. That pair's bare substrate is then looked up in a table, made once beforehand, of the slabs that this library's calculations relaxed for the same cut of that face. The lowest in the same cell and on the same k-mesh is taken, unless one on another mesh, or in a smaller cell that tiles this one, is clearly lower. Any with more paired anions is passed over. The table's slab is run as it stands, in this cell and on this k-mesh, and here it's 0.22 J/m² lower than the search's own. So the work of separation, the substrate's bare levels and the dipole are that slab's. The bare film is the search's own, and may not be its lowest. The field that carries the joined cell's band edges to the interface is still fitted with the search's own slab. Band edges are those of the unstrained bulk crystals in HSE06, plus any spin–orbit shift, lined up by the atoms' potentials in each slab's middle, and followed to the interface along any field there. The spin–orbit shifts of Cu₃NbS₄ are from r²SCAN in VASP.", "check_against_measurements": {"summary": "The barriers were compared with published measurements on 249 pairs, whatever face was measured and with a pair's two barriers related by its measured gap, and were 0.45 eV off for electrons and 0.53 for holes (root mean square), with the largest misses on wide gaps. Their differences between two substrates under one metal beat predicting none, though for electrons only narrowly without the gaps of over 5 eV, but those between two metals on one substrate didn't: they were 0.44 eV off against 0.38, though 70% of those measured at 0.2 eV or more had the right sign. The works were compared with those of 62 pairs, mostly from liquid drops on ceramics or glass and then raised by 28% (the median by which the solid metals' calculated surface energies exceed their liquids' measured surface tensions), and were 0.76 J/m² too high on average, most of all on nitrides, SiC and diamond, and their differences were worse than predicting none (1.04 against 0.54 J/m²). The dipole is unchecked. Where two metals' barriers were calculated to differ by 0.65 eV or more, the measured difference was typically a third of that, so a ranking of metals is the calculation's, and may not hold in real contacts. The 25 electron barriers that were calculated at 0.6 eV or less, with 1.5 eV or more for holes, were 0.5 eV too low on average. About a fifth of the library was added after this comparison: most of its magnets, ordered alloys and semimetals, every crystal of over 24 atoms, and those with Pr, Nd or a noble gas. Eleven electron barriers with those metals, seven of them Cr's, were then 0.77 eV off, or 0.43 without Cr on BN, which was 2.2 eV too low. Three more were stopped unfinished.", "properties": {"electron barrier": {"bar": "missed, with an error in a change of substrate of 0.63 eV, against a bar of 0.40 and 1.31 for predicting no change", "least_change_taken_as_resolved": "0.65 eV"}, "hole barrier": {"bar": "missed, with an error in a change of substrate of 0.80 eV, against a bar of 0.40 and 1.71 for predicting no change", "least_change_taken_as_resolved": "0.8 eV"}}, "failed": {"a barrier's change between two metals on one substrate": "an error of 0.44 eV, against a bar of 0.40 and 0.38 for predicting no change", "work of separation": "an error in a change of 1.04 J/m², against a bar of 0.45 and 0.54 for predicting no change"}}, "known_limit": "Against measurements of liquid metals on crystals with a gap, this method's works of separation did worse than predicting no change. They are those of ideal, clean faces, and can be many times the measured ones, above all on diamond, SiC and nitrides.", "warnings": ["Nothing tests how far the two crystals would react in time, or whether this interface could be grown. Other faces, endings or oxygen contents can give very different values."], "caution": "Some of these results are doubtful; see the notes after them.", "substrate": {"formula": "Cu3NbS4", "space_group": "P-43m", "lattice_lengths_A": [5.448, 5.448, 5.448], "face": "(110)", "cells_in_the_ending": 1, "outer_planes_before_relaxing": "CuS, CuNbS₂ at 1.9 Å (the cut goes through a plane of Cu₂S₂, and leaves it partly filled, with CuS)", "on_the_relaxed_bare_face": "each element's outermost atom lies at a depth of 0.0 Å for S, 1.7 Å for Nb and 1.9 Å for Cu", "hse06_gap_eV": 2.58, "r2scan_rvv10_gap_without_spin_orbit_coupling_eV": 1.81, "spin_orbit_coupling_included": true, "bare_ionisation_energy_eV": 7.5, "bare_electron_affinity_eV": 4.92}, "film": {"formula": "Ti2AlN", "space_group": "P6_3/mmc", "lattice_lengths_A": [2.975, 2.975, 13.605], "face": "(0001)", "cells_in_the_ending": 1, "outer_planes_before_relaxing": "Ti, N at 1.2 Å, Ti at 2.3 Å", "on_the_relaxed_bare_face": "each element's outermost atom lies at a depth of 0.0 Å for Ti, 1.1 Å for N and 4.5 Å for Al", "note": "The lattice lengths are the unstrained crystal's, and the bare levels the strained film's.", "bare_work_function_eV": 4.87}, "fit": "11 cells of Ti₂AlN(0001) on 2 of Cu₃NbS₄(110), with [5-4-10] along [1-10], in 83.9 Å² and 168 atoms; the film is strained by +3.0% and −3.4% in the plane and +0.2% along its normal", "values": {"electron_barrier_eV": 0.62, "hole_barrier_eV": 1.96, "work_of_separation_J_per_m2": 2.96, "shortest_distance_across_A": 2.34, "interface_dipole_eV": -0.66}, "standard_errors": {}, "definitions": {"electron_barrier_eV": "The substrate's conduction edge less the Fermi level.", "hole_barrier_eV": "The Fermi level less the substrate's valence edge.", "work_of_separation_J_per_m2": "The energy to part the interface into two relaxed slabs, with the film still strained.", "shortest_distance_across_A": "The shortest distance between an atom of the substrate and one of the film.", "interface_dipole_eV": "How far joining raises the film's levels against the substrate's, from where a common vacuum level puts them."}, "search": ["the learned potential PET-MAD, with D3's dispersion, relaxed 64 placings of 2 pairs of endings, and has a work of separation of 3.91 J/m² for this one, against its own bare slabs", "Cu₃NbS₄ ends, before relaxing and in one cell of its face, in CuS, CuNbS₂ at 1.9 Å (the cut goes through a plane of Cu₂S₂, and leaves it partly filled, with CuS)", "Ti₂AlN ends, before relaxing and in one cell of its face, in Ti, N at 1.2 Å, Ti at 2.3 Å"], "other_endings": [], "bonding": "shortest distance across 2.34 Å (Ti–S, the film's atom first); contacts within 1.17 times their covalent radii and 0.7 Å of both atoms' shortest: Ti–S 21.4 per nm² at 2.34–2.71 Å, Ti–Cu 9.5 per nm² at 2.57–3.09 Å, Ti–Nb 7.1 per nm² at 2.72–3.15 Å", "structure": {"cell_A": [[0.0, 7.704, 0.0], [-10.896, 0.0, 0.0], [0.0, 0.0, 44.8]], "symbols": "Cu S Cu Nb S S S Cu Cu S Cu Nb S S S Cu Cu S Cu Nb S S S Cu Cu S Cu Nb S S S Cu Cu S Cu Nb S S S Cu Cu S Cu Nb S S S Cu Cu S Cu Nb S S S Cu Cu S Cu Nb S S S Cu Cu S Cu Nb S S S Cu Cu S Cu Nb S S S Cu Al Ti N Ti Al Ti N Ti Al Ti N Ti Al Ti N Ti Al Ti N Ti Al Ti N Ti Al Ti N Ti Al Ti N Ti Al Ti N Ti Al Ti N Ti Al Ti N Ti Al Ti N Ti Al Ti N Ti Al Ti N Ti Al Ti N Ti Al Ti N Ti Al Ti N Ti Al Ti N Ti Al Ti N Ti Al Ti N Ti Al Ti N Ti Al Ti N Ti", "substrate_atoms": 80, "positions_from_the_learned_potential_A": [[-2.48, 5.98, 7.42], [-1.27, 4.19, 6.98], [-5.44, 3.94, 8.91], [-2.71, 3.85, 8.8], [-4.05, 5.81, 8.98], [-4.09, 2.04, 8.87], [-1.41, 3.81, 10.72], [-2.78, 1.93, 10.77], [-2.68, 5.74, 10.83], [-1.39, 0.0, 10.84], [-5.45, 0.0, 12.72], [-2.72, 0.0, 12.72], [-4.06, 1.89, 12.72], [-4.06, 5.82, 12.72], [-1.39, 0.0, 14.61], [-2.72, 5.78, 14.65], [-2.72, 1.93, 14.65], [-1.39, 3.85, 14.69], [-5.45, 3.85, 16.58], [-2.72, 3.85, 16.58], [-4.06, 5.74, 16.58], [-4.06, 1.96, 16.58], [-1.39, 3.85, 18.46], [-2.72, 1.93, 18.5], [-2.72, 5.78, 18.5], [-1.39, 0.0, 18.54], [-5.45, 0.0, 20.43], [-2.72, 0.0, 20.43], [-4.06, 1.89, 20.43], [-4.06, 5.82, 20.43], [-1.3, 7.43, 22.27], [-2.32, 5.32, 21.92], [-2.84, 1.66, 22.45], [-1.34, 3.33, 22.41], [-4.81, 5.05, 22.5], [-2.97, 3.74, 24.22], [-4.48, 5.89, 24.64], [-3.28, 1.14, 24.7], [-1.26, 5.29, 24.88], [-0.53, 0.03, 24.42], [-7.93, 5.98, 7.42], [-6.72, 4.19, 6.98], [-10.88, 3.94, 8.91], [-8.16, 3.85, 8.8], [-9.5, 5.81, 8.98], [-9.54, 2.04, 8.87], [-6.86, 3.81, 10.72], [-8.23, 1.93, 10.77], [-8.13, 5.74, 10.83], [-6.84, 0.0, 10.84], [0.0, 0.0, 12.72], [-8.17, 0.0, 12.72], [-9.51, 1.89, 12.72], [-9.51, 5.82, 12.72], [-6.84, 0.0, 14.61], [-8.17, 5.78, 14.65], [-8.17, 1.93, 14.65], [-6.84, 3.85, 14.69], [0.0, 3.85, 16.58], [-8.17, 3.85, 16.58], [-9.51, 5.74, 16.58], [-9.51, 1.96, 16.58], [-6.84, 3.85, 18.46], [-8.17, 1.93, 18.5], [-8.17, 5.78, 18.5], [-6.84, 0.0, 18.54], [0.0, 0.0, 20.43], [-8.17, 0.0, 20.43], [-9.51, 1.89, 20.43], [-9.51, 5.82, 20.43], [-6.8, 0.17, 22.31], [-8.29, 5.89, 22.36], [-7.93, 2.22, 22.15], [-6.82, 4.19, 21.85], [-0.27, 2.54, 24.3], [-7.31, 4.28, 24.17], [-9.05, 5.96, 24.66], [-8.79, 2.43, 24.52], [-5.41, 3.0, 24.71], [-6.45, 0.14, 24.5], [-6.18, 6.51, 37.82], [-4.87, 7.64, 35.59], [-6.52, 0.4, 34.42], [-6.19, 6.46, 33.25], [-4.88, 7.6, 31.04], [-6.2, 6.45, 28.82], [-6.5, 0.39, 27.67], [-4.81, 7.62, 26.44], [-4.2, 4.41, 37.82], [-2.89, 5.54, 35.59], [-4.54, 6.0, 34.42], [-4.21, 4.36, 33.25], [-2.9, 5.5, 31.04], [-4.24, 4.36, 28.86], [-4.56, 6.0, 27.71], [-2.94, 5.51, 26.56], [-5.19, 1.61, 37.82], [-3.88, 2.74, 35.59], [-5.53, 3.2, 34.42], [-5.2, 1.56, 33.25], [-3.89, 2.7, 31.04], [-5.21, 1.53, 28.82], [-5.56, 3.17, 27.71], [-3.88, 2.7, 26.57], [-1.23, 5.11, 37.82], [-10.81, 6.24, 35.59], [-1.57, 6.7, 34.42], [-1.24, 5.06, 33.25], [-10.83, 6.2, 31.04], [-1.23, 5.08, 28.86], [-1.56, 6.71, 27.68], [-10.78, 6.28, 26.5], [-2.22, 2.31, 37.82], [-0.91, 3.44, 35.59], [-2.56, 3.9, 34.42], [-2.23, 2.26, 33.25], [-0.92, 3.4, 31.04], [-2.23, 2.25, 28.87], [-2.59, 3.91, 27.76], [-0.97, 3.51, 26.58], [-3.21, 7.21, 37.82], [-1.9, 0.64, 35.59], [-3.55, 1.1, 34.42], [-3.22, 7.16, 33.25], [-1.91, 0.6, 31.04], [-3.21, 7.15, 28.84], [-3.54, 1.08, 27.74], [-1.86, 0.68, 26.54], [-9.15, 5.81, 37.82], [-7.84, 6.94, 35.59], [-9.49, 7.4, 34.42], [-9.17, 5.76, 33.25], [-7.85, 6.9, 31.04], [-9.17, 5.77, 28.82], [-9.47, 7.42, 27.62], [-7.79, 6.9, 26.51], [-10.14, 3.01, 37.82], [-8.83, 4.14, 35.59], [-10.48, 4.6, 34.42], [-10.16, 2.96, 33.25], [-8.84, 4.1, 31.04], [-10.15, 2.97, 28.81], [-10.49, 4.62, 27.67], [-8.85, 4.13, 26.47], [-0.24, 0.21, 37.82], [-9.82, 1.34, 35.59], [-0.58, 1.8, 34.42], [-0.25, 0.15, 33.25], [-9.83, 1.3, 31.04], [-0.23, 0.16, 28.83], [-0.58, 1.82, 27.69], [-9.88, 1.38, 26.44], [-7.17, 3.71, 37.82], [-5.86, 4.84, 35.59], [-7.51, 5.3, 34.42], [-7.18, 3.66, 33.25], [-5.87, 4.8, 31.04], [-7.2, 3.65, 28.81], [-7.51, 5.28, 27.66], [-5.82, 4.78, 26.46], [-8.16, 0.91, 37.82], [-6.85, 2.04, 35.59], [-8.5, 2.5, 34.42], [-8.18, 0.85, 33.25], [-6.86, 2.0, 31.04], [-8.18, 0.86, 28.79], [-8.5, 2.49, 27.64], [-6.87, 2.0, 26.41]], "relaxed_positions_A": [[-2.48, 5.98, 7.42], [-1.27, 4.19, 6.98], [-5.44, 3.94, 8.91], [-2.71, 3.85, 8.8], [-4.05, 5.81, 8.98], [-4.09, 2.04, 8.87], [-1.41, 3.81, 10.72], [-2.78, 1.93, 10.77], [-2.68, 5.74, 10.83], [-1.39, 0.0, 10.84], [-5.45, 0.0, 12.72], [-2.72, 0.0, 12.72], [-4.06, 1.89, 12.72], [-4.06, 5.82, 12.72], [-1.39, 0.0, 14.61], [-2.72, 5.78, 14.65], [-2.72, 1.93, 14.65], [-1.39, 3.85, 14.69], [-5.45, 3.85, 16.58], [-2.72, 3.85, 16.58], [-4.06, 5.74, 16.58], [-4.06, 1.96, 16.58], [-1.39, 3.85, 18.46], [-2.72, 1.93, 18.5], [-2.72, 5.78, 18.5], [-1.39, 0.0, 18.54], [-5.45, 0.0, 20.43], [-2.72, 0.0, 20.43], [-4.06, 1.89, 20.43], [-4.06, 5.82, 20.43], [-1.3, 7.38, 22.26], [-2.36, 5.31, 21.94], [-2.7, 1.61, 22.52], [-1.29, 3.34, 22.34], [-4.79, 4.84, 22.5], [-2.95, 3.72, 24.24], [-4.37, 5.92, 24.59], [-3.24, 1.17, 24.73], [-1.22, 5.28, 24.88], [-0.53, 0.13, 24.42], [-7.93, 5.98, 7.42], [-6.72, 4.19, 6.98], [-10.88, 3.94, 8.91], [-8.16, 3.85, 8.8], [-9.5, 5.81, 8.98], [-9.54, 2.04, 8.87], [-6.86, 3.81, 10.72], [-8.23, 1.93, 10.77], [-8.13, 5.74, 10.83], [-6.84, 0.0, 10.84], [0.0, 0.0, 12.72], [-8.17, 0.0, 12.72], [-9.51, 1.89, 12.72], [-9.51, 5.82, 12.72], [-6.84, 0.0, 14.61], [-8.17, 5.78, 14.65], [-8.17, 1.93, 14.65], [-6.84, 3.85, 14.69], [0.0, 3.85, 16.58], [-8.17, 3.85, 16.58], [-9.51, 5.74, 16.58], [-9.51, 1.96, 16.58], [-6.84, 3.85, 18.46], [-8.17, 1.93, 18.5], [-8.17, 5.78, 18.5], [-6.84, 0.0, 18.54], [0.0, 0.0, 20.43], [-8.17, 0.0, 20.43], [-9.51, 1.89, 20.43], [-9.51, 5.82, 20.43], [-6.8, 0.17, 22.31], [-8.27, 5.87, 22.37], [-7.99, 2.18, 22.2], [-6.85, 4.13, 21.83], [-0.25, 2.64, 24.28], [-7.36, 4.24, 24.2], [-9.05, 5.97, 24.69], [-8.82, 2.37, 24.53], [-5.4, 2.98, 24.69], [-6.38, -0.6, 24.41], [-6.18, 6.53, 37.88], [-4.87, 7.66, 35.65], [-6.53, 0.41, 34.48], [-6.2, 6.48, 33.31], [-4.88, 7.62, 31.1], [-6.19, 6.5, 28.85], [-6.5, 0.43, 27.65], [-4.83, 7.65, 26.47], [-4.2, 4.43, 37.88], [-2.89, 5.56, 35.65], [-4.54, 6.02, 34.48], [-4.22, 4.37, 33.31], [-2.9, 5.52, 31.1], [-4.24, 4.41, 28.88], [-4.55, 6.05, 27.73], [-2.9, 5.55, 26.58], [-5.19, 1.63, 37.88], [-3.88, 2.76, 35.65], [-5.54, 3.22, 34.48], [-5.21, 1.57, 33.31], [-3.89, 2.72, 31.1], [-5.22, 1.58, 28.85], [-5.56, 3.22, 27.72], [-3.88, 2.73, 26.6], [-1.23, 5.13, 37.88], [-10.82, 6.26, 35.65], [-1.57, 6.72, 34.48], [-1.24, 5.07, 33.31], [-10.83, 6.22, 31.1], [-1.24, 5.12, 28.9], [-1.56, 6.76, 27.71], [-10.78, 6.3, 26.51], [-2.22, 2.33, 37.88], [-0.91, 3.46, 35.65], [-2.56, 3.92, 34.48], [-2.24, 2.27, 33.31], [-0.92, 3.42, 31.1], [-2.23, 2.3, 28.91], [-2.58, 3.95, 27.79], [-0.97, 3.53, 26.62], [-3.21, 7.23, 37.88], [-1.9, 0.66, 35.65], [-3.55, 1.11, 34.48], [-3.23, 7.18, 33.31], [-1.91, 0.62, 31.1], [-3.21, 7.19, 28.88], [-3.55, 1.11, 27.77], [-1.85, 0.73, 26.58], [-9.15, 5.83, 37.88], [-7.84, 6.96, 35.65], [-9.5, 7.42, 34.48], [-9.17, 5.78, 33.31], [-7.86, 6.92, 31.1], [-9.16, 5.82, 28.85], [-9.47, 7.46, 27.65], [-7.81, 6.94, 26.53], [-10.14, 3.03, 37.88], [-8.84, 4.16, 35.65], [-10.49, 4.62, 34.48], [-10.16, 2.97, 33.31], [-8.85, 4.12, 31.1], [-10.14, 3.0, 28.86], [-10.49, 4.65, 27.7], [-8.83, 4.18, 26.5], [-0.24, 0.23, 37.88], [-9.83, 1.36, 35.65], [-0.58, 1.81, 34.48], [-0.25, 0.17, 33.31], [-9.84, 1.32, 31.1], [-0.23, 0.2, 28.86], [-0.57, 1.86, 27.74], [-9.89, 1.41, 26.49], [-7.17, 3.73, 37.88], [-5.86, 4.86, 35.65], [-7.52, 5.32, 34.48], [-7.19, 3.67, 33.31], [-5.88, 4.82, 31.1], [-7.19, 3.69, 28.84], [-7.5, 5.32, 27.69], [-5.81, 4.83, 26.42], [-8.16, 0.93, 37.88], [-6.85, 2.06, 35.65], [-8.51, 2.51, 34.48], [-8.18, 0.87, 33.31], [-6.87, 2.02, 31.1], [-8.17, 0.9, 28.83], [-8.5, 2.54, 27.68], [-6.88, 2.04, 26.41]], "largest_force_eV_per_A": 0.072}, "notes_on_the_results": {"warnings": ["Cu₃NbS₄'s bare levels, and so the dipole, are those of its partly filled plane, and may be far from a real surface's. So may the line-up, where the crystals hardly bond.", "The joined cell has rearranged, moving an atom of Cu in Cu₃NbS₄ by 3.5 Å, and another search could end elsewhere.", "Alone, the slab of Cu₃NbS₄ has rearranged, moving an atom of Cu by 4.0 Å. Its bare levels are that slab's, and the work is measured against it.", "The method joins the film to the table's slab again only where under 0.5 J/m² of work is left, so this joined cell is the search's own, and may not be the lowest. A lower one would have a higher work, and could have another line-up and dipole.", "The comparison with measurements had each search's own bare slabs and joined cell, so it doesn't test a work that is found this way."]}, "run_times": ["structure search with the learned potential PET-MAD and D3 (168 atoms): 411 s on 16 vCPUs (AMD EPYC).", "r²SCAN+rVV10 potentials and edges of a bulk crystal in our DFT code (8 atoms): 8 s on 16 vCPUs (Intel Xeon).", "HSE06 band edges of a bulk crystal in our DFT code (8 atoms): 28 s on 16 vCPUs (AMD EPYC).", "r²SCAN+rVV10 relaxation of a slab in our DFT code, 3 runs (80 to 168 atoms): 68 to 724 s each on 16 vCPUs (AMD EPYC, Intel Xeon).", "r²SCAN+rVV10 single point of a slab in our DFT code, 3 runs (80 to 168 atoms): 23 to 424 s each on 16 vCPUs (AMD EPYC).", "r²SCAN+rVV10 single point of the table's slab in our DFT code (80 atoms): 177 s on 16 vCPUs (Intel Xeon).", "HSE06 band edges of Cu₃NbS₄, at listed points and over the zone, in our DFT code (8 atoms): 17 s on 16 vCPUs (AMD EPYC)."]}